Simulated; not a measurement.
{"formula": "BaNiP", "space_group": "Cmce", "property": "Bader charges", "method": {"name": "r²SCAN, with Bader's analysis of the density", "program": "our DFT code", "known_error": "In our tests on over 100 crystals, our DFT code's and VASP's mean charges of an element differed by 0.01 e in the median, and by about 0.3 e at most, in perchlorates, where our DFT code's match a calculation with all the electrons."}, "notes": ["A Bader charge is not an oxidation state: in a salt it's usually smaller, and in an alloy it also counts how the atoms share the space.", "Our own script averages the atoms' charges, and gives any maximum of the density on a bond between two like atoms of a non-metal or metalloid to those atoms.", "Electrons between the atoms, as in an electride, count as an atom's unless the density has a maximum there."], "caution": "The crystal's structure or ground state is in some doubt; see the notes after the results.", "values": {"mean_charges_e": {"Ba": 1.25, "Ni": -0.16, "P": -1.09}, "mean_basin_volumes_Å3": {"Ba": 26.9, "Ni": 15.8, "P": 24.8}}, "structure": {"cell": {"a": 9.847, "b": 7.407, "c": 7.396}, "sites": [["Ba", "8d", 0.189, 0, 0], ["Ni", "8f", 0, 0.1173, 0.3814], ["P", "8f", 0, 0.1751, 0.6737]], "relaxed_in": "r²SCAN", "starting_structure": "a guess, made by putting other elements into another crystal's structure, and relaxing or resizing it with learned potentials"}, "ground_state": {"method": "r²SCAN", "program": "our DFT code", "energy_above_hull_meV_per_atom": 0, "magnetic_order": "none"}, "notes_on_the_results": {"notes": ["The remaining notes are on the crystal's structure and ground state.", "The ground state's bands, in r²SCAN, touch or overlap only slightly, and that functional can close a real gap."]}, "run_times": {"this_property": ["Our DFT code, r²SCAN single point with Bader charges (12 atoms, 384 k-points): 18 s on 16 vCPUs (AMD EPYC)."]}}